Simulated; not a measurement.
{"material": "P-4m2 InGaP₂(100) [zincblende (110)] on P4mm BaTiO₃(110)", "family": "junctions of semiconductors and insulators", "design": {"substrate": "BaTiO3", "film": "InGaP2", "fit": 1}, "method": "One abrupt interface between two stoichiometric slabs in vacuum, at 0 K, with the film strained to the substrate. Indices are on the axes of each space group's standard setting. Each crystal was relaxed beforehand in r²SCAN+rVV10 in VASP. The learned potential PET-MAD ranked its faces and endings, and with D3 chose the arrangement, and but for magnetic metals and some other magnets set the film's thinning and inner displacements and each slab's far face, which DFT holds as they are. r²SCAN+rVV10 in our DFT code (PAW, 480 eV, dipole correction) relaxed up to 6 Å on each side of the interface, and the same atoms of each slab alone, for up to three pairs of endings. The values are those of the pair with the highest work of separation less the cost of its two cuts, which is the potential's less what the bare slabs gain in DFT. Band edges are those of the unstrained bulk crystals in HSE06, plus any spin–orbit shift from r²SCAN in VASP, lined up by the atoms' potentials in each slab's middle, and followed to the interface along any field there.", "check_against_measurements": {"summary": "The valence offsets were compared with published measurements on 103 pairs, whatever face was measured, and the conduction offsets on 40, many of them derived from measured gaps. They were 0.91 and 0.93 eV off (root mean square). Half of the valence offsets were within 0.38 eV, but 19 missed by over 1 eV, and the worst by 3.9 eV. Sorted afterwards, those with a face that is said to be made neutral by a partly filled plane, or with a warning of a field, did no better than predicting no change, and those with a gap of over 6 eV were about 1.2 eV off. The work and the dipole are unchecked. About a fifth of the library was added after this comparison: most of its magnets, ordered alloys and semimetals, every crystal of over 24 atoms, and those with Pr, Nd or a noble gas.", "properties": {"valence offset": {"bar": "missed, with a mean error in a change of 0.92 eV, against a bar of 0.35 and 1.76 for predicting no change", "least_change_taken_as_resolved": "0.95 eV"}, "conduction offset": {"bar": "missed, with a mean error in a change of 0.70 eV, against a bar of 0.35 and 1.42 for predicting no change", "least_change_taken_as_resolved": "0.95 eV"}}}, "warnings": ["Under this face, InGaP₂'s ordered cell has planes with unlike shares of In and Ga, where a random alloy's are alike. So its bare levels and the values belong to this ordering and ending, and needn't be the alloy's.", "InGaP₂ is a small ordered cell, which stands for a crystal whose mixed atoms are usually disordered. Its gap and band edges may differ from a random one's by a few tenths of an eV.", "Nothing tests how far the two crystals would react in time, or whether this interface could be grown. Other faces, endings or oxygen contents can give very different values."], "caution": "Some of these results are doubtful; see the notes after them.", "substrate": {"formula": "BaTiO3", "space_group": "P4mm", "lattice_lengths_A": [3.976, 3.976, 4.038], "face": "(110)", "cells_in_the_ending": 1, "outer_planes_before_relaxing": "O, BaTiO at 1.4 Å, O₂ at 2.8 Å (the cut goes through a plane of O₂, and leaves it partly filled, with O)", "on_the_relaxed_bare_face": "each element's outermost atom lies at a depth of 0.0 Å for O, 1.0 Å for Ba and 1.2 Å for Ti", "hse06_gap_eV": 3.28, "r2scan_rvv10_gap_without_spin_orbit_coupling_eV": 2.21, "spin_orbit_coupling_included": true, "bare_ionisation_energy_eV": 6.91, "bare_electron_affinity_eV": 3.62}, "film": {"formula": "InGaP2", "space_group": "P-4m2", "lattice_lengths_A": [3.985, 3.985, 5.709], "face": "(100)", "cells_in_the_ending": 1, "outer_planes_before_relaxing": "GaP, InP at 2.0 Å", "on_the_relaxed_bare_face": "each element's outermost atom lies at a depth of 0.0 Å for P, 0.7 Å for Ga and 2.1 Å for In", "note": "The lattice lengths are the unstrained crystal's, and the bare levels the strained film's.", "hse06_gap_eV": 1.78, "r2scan_rvv10_gap_without_spin_orbit_coupling_eV": 1.39, "spin_orbit_coupling_included": true, "bare_ionisation_energy_eV": 5.76, "bare_electron_affinity_eV": 3.98}, "fit": "1 cell of InGaP₂(100) on 1 of BaTiO₃(110), with [010] along [001], in 22.7 Å² and 59 atoms; the film is strained by +1.3% and −1.5% in the plane and +0.5% along its normal", "values": {"valence_offset_eV": 3.17, "conduction_offset_eV": 1.67, "work_of_separation_J_per_m2": 1.2, "shortest_distance_across_A": 1.97, "interface_dipole_eV": 2.02, "alignment": "staggered (type II), with the lower conduction edge in BaTiO₃ and the higher valence edge in InGaP₂"}, "standard_errors": {"valence_offset_eV": 0.2, "conduction_offset_eV": 0.2, "interface_dipole_eV": 0.29, "shortest_distance_across_A": 0.12}, "definitions": {"valence_offset_eV": "The film's valence edge less the substrate's.", "conduction_offset_eV": "The film's conduction edge less the substrate's.", "work_of_separation_J_per_m2": "The energy to part the interface into two relaxed slabs, with the film still strained.", "shortest_distance_across_A": "The shortest distance between an atom of the substrate and one of the film.", "interface_dipole_eV": "How far joining raises the film's levels against the substrate's, from where a common vacuum level puts them.", "standard_errors": "Rough allowances for tied endings, a field in a slab, charge in r²SCAN's bands or a semimetal's gap on the k-mesh. They aren't statistical, and leave out the method's own error."}, "search": ["the learned potential PET-MAD, with D3's dispersion, relaxed 32 placings of 2 pairs of endings, and has a work of separation of 1.29 J/m² for this one", "BaTiO₃ ends, before relaxing and in one cell of its face, in O, BaTiO at 1.4 Å, O₂ at 2.8 Å (the cut goes through a plane of O₂, and leaves it partly filled, with O)", "InGaP₂ ends, before relaxing and in one cell of its face, in GaP, InP at 2.0 Å", "InGaP₂'s indices are on its ordered cell's axes, and its (100) is the (110) face of its parent zincblende"], "other_endings": ["in the same DFT with InGaP₂ ending in InP, GaP at 2.0 Å, which ranks 0.01 J/m² behind: valence offset +3.12 eV, conduction offset +1.61 eV, dipole +1.61 eV and work of separation 1.19 J/m², with a bare ionisation energy of 5.40 eV for InGaP₂ and In–O nearest across (its joined cell's furthest atom, of Ba, moved 0.30 Å; less sure, for charge in r²SCAN's own bands)", "another pair of endings ties with the first, in this ranking or in the potential's alone, so its values could have come first"], "bonding": "shortest distance across 1.97 Å (Ga–O, the film's atom first); contacts within 1.17 times their covalent radii and 0.7 Å of both atoms' shortest: Ga–O 4.4 per nm² at 1.97 Å, P–Ba 4.4 per nm² at 3.17 Å", "structure": {"cell_A": [[4.038, 0.0, 0.0], [0.0, 5.623, 0.0], [0.0, 0.0, 57.6]], "symbols": "O Ba Ti O O O Ba Ti O O O Ba Ti O O O Ba Ti O O O Ba Ti O O O Ba Ti O O O Ba Ti O O In P Ga P In P Ga P In P Ga P In P Ga P In P Ga P In P Ga P", "substrate_atoms": 35, "positions_from_the_learned_potential_A": [[1.97, 1.4, 7.22], [4.04, 5.62, 8.25], [2.06, 2.59, 8.49], [3.96, 2.93, 8.41], [1.96, 4.35, 9.73], [1.98, 1.46, 9.9], [0.02, 2.79, 11.24], [2.1, 5.54, 11.2], [3.95, 5.61, 11.2], [1.97, 1.41, 12.63], [1.97, 4.22, 12.63], [0.01, 0.0, 14.03], [2.09, 2.81, 14.03], [3.95, 2.81, 14.03], [1.97, 4.22, 15.44], [1.97, 1.41, 15.44], [0.01, 2.81, 16.84], [2.09, 0.0, 16.84], [3.95, 0.0, 16.84], [1.97, 1.41, 18.25], [1.97, 4.22, 18.25], [0.01, 0.0, 19.66], [2.09, 2.81, 19.66], [3.95, 2.81, 19.66], [1.98, 4.24, 21.13], [1.97, 1.43, 21.08], [0.02, 2.83, 22.42], [2.1, 5.6, 22.48], [3.93, 0.03, 22.5], [1.97, 1.48, 23.86], [1.93, 4.41, 24.02], [0.0, 0.14, 25.52], [2.11, 2.77, 25.11], [3.93, 2.94, 25.13], [1.92, 1.73, 26.64], [3.89, 0.13, 49.83], [1.88, 1.46, 50.38], [1.88, 2.55, 48.25], [3.9, 3.84, 48.23], [3.9, 5.37, 46.19], [1.88, 1.27, 46.22], [1.87, 2.54, 44.21], [3.89, 3.82, 44.21], [3.89, 5.36, 42.21], [1.88, 1.26, 42.21], [1.87, 2.54, 40.21], [3.89, 3.82, 40.21], [3.89, 5.36, 38.21], [1.88, 1.26, 38.21], [1.87, 2.54, 36.2], [3.89, 3.82, 36.21], [3.89, 5.36, 34.2], [1.88, 1.26, 34.2], [1.88, 2.55, 32.2], [3.9, 3.83, 32.21], [3.9, 5.35, 30.16], [1.88, 1.24, 30.24], [1.89, 2.66, 28.34], [3.91, 3.91, 28.13]], "relaxed_positions_A": [[1.97, 1.4, 7.22], [4.04, 5.62, 8.25], [2.06, 2.59, 8.49], [3.96, 2.93, 8.41], [1.96, 4.35, 9.73], [1.98, 1.46, 9.9], [0.02, 2.79, 11.24], [2.1, 5.54, 11.2], [3.95, 5.61, 11.2], [1.97, 1.41, 12.63], [1.97, 4.22, 12.63], [0.01, 0.0, 14.03], [2.09, 2.81, 14.03], [3.95, 2.81, 14.03], [1.97, 4.22, 15.44], [1.97, 1.41, 15.44], [0.01, 2.81, 16.84], [2.09, 0.0, 16.84], [3.95, 0.0, 16.84], [1.97, 1.41, 18.25], [1.97, 4.22, 18.25], [0.01, 0.0, 19.66], [2.09, 2.81, 19.66], [3.95, 2.81, 19.66], [1.98, 4.24, 21.1], [1.97, 1.44, 21.06], [0.02, 2.83, 22.43], [2.11, 5.6, 22.49], [3.94, 0.03, 22.48], [1.97, 1.48, 23.83], [1.94, 4.41, 24.0], [0.01, 0.13, 25.52], [2.11, 2.76, 25.12], [3.94, 2.91, 25.09], [1.93, 1.69, 26.61], [3.88, 0.14, 49.82], [1.86, 1.48, 50.37], [1.87, 2.56, 48.25], [3.89, 3.85, 48.22], [3.88, 5.38, 46.18], [1.87, 1.29, 46.21], [1.86, 2.56, 44.2], [3.88, 3.83, 44.2], [3.88, 5.37, 42.2], [1.86, 1.27, 42.2], [1.86, 2.56, 40.2], [3.88, 3.83, 40.2], [3.88, 5.37, 38.2], [1.86, 1.27, 38.2], [1.86, 2.56, 36.2], [3.88, 3.83, 36.2], [3.88, 5.37, 34.2], [1.86, 1.27, 34.2], [1.86, 2.56, 32.2], [3.88, 3.84, 32.19], [3.88, 5.35, 30.15], [1.86, 1.24, 30.22], [1.86, 2.65, 28.33], [3.87, 3.92, 28.09]], "largest_force_eV_per_A": 0.023}, "notes_on_the_results": {"warnings": ["BaTiO₃'s bare levels, and so the dipole, are those of its partly filled plane, and may be far from a real surface's. So may the line-up, where the crystals hardly bond.", "In r²SCAN's narrower gaps the two crystals' bands overlap, so charge that passes between them may make the offsets too small."]}, "run_times": ["structure search with the learned potential PET-MAD and D3 (59 atoms): 106 s on 16 vCPUs (Intel Xeon).", "r²SCAN+rVV10 potentials and edges of a bulk crystal in our DFT code, 2 runs (4 to 5 atoms): 5 to 7 s each on 16 vCPUs (AMD EPYC, Intel Xeon).", "HSE06 band edges of a bulk crystal in our DFT code, 2 runs (4 to 5 atoms): 8 to 14 s each on 16 vCPUs (AMD EPYC, Intel Xeon).", "r²SCAN+rVV10 relaxation of a slab in our DFT code, 5 runs (24 to 59 atoms): 25 to 181 s each on 16 vCPUs (AMD EPYC, Intel Xeon).", "r²SCAN+rVV10 single point of a slab in our DFT code, 5 runs (24 to 59 atoms): 19 to 76 s each on 16 vCPUs (AMD EPYC, Intel Xeon)."]}